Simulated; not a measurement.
{"property": "local vibrational modes of a defect", "host": "wurtzite AlN", "formula": "AlN", "defect": "C on a site of N paired with Ga on a site of Al", "symbol": "C_N–Ga_Al", "charge": "-1", "space_group_of_the_host": "P6_3mc", "series": ["Local modes of C on a site of N paired with another defect, in wurtzite AlN", "Local modes of C_N–Ga_Al in wurtzite AlN, by charge", "Local modes of C_N–Ga_Al(-1) across hosts"], "method": "Every value is calculated by DFT, and not measured, in the plane-wave PAW program VASP 6.6.1, and is in the meta-GGA r²SCAN unless it's under another method's name. The cell has 72 sites, on the lattice of r²SCAN in our DFT code, with one mean-value k-point, a cutoff of 500 eV and the PAW files Al, C_GW_new, Ga_d_GW and N_GW_new. Its charge has a uniform background, and its forces no correction for that. Each run began with a rough one in PBEsol, from neutral atoms, whose mismatch in charge can set off a BRMIX warning there. The form and spin that it starts from were the lowest at this charge in HSE06, in a search of many sites, shapes and spins in our DFT code, on an earlier build, in which this charge is stable for some Fermi levels. That leaves out states whose carrier spreads into the host's bands. Such a search misses a lower form in about 4% of cases. r²SCAN relaxed that start, and moved the light atom (C#1) by ±0.02 Å along three axes. The other force constants began as the perfect supercell's in r²SCAN, with guessed springs for new bonds. Those that a local mode needs were then calculated, by further moves along it, until at least 95% of it lay along calculated moves. That analysis is by our own code. To compare methods, the screened hybrid HSE06 and the GGAs PBEsol and RPBE were each set to relax the defect in that cell, and to move one light atom there along its stiffest axis. All keep that one lattice. Each method's own would change its values. There is no dispersion term, spin–orbit coupling, temperature or zero-point expansion of the lattice.", "lab_check": "For modes of heavier atoms, r²SCAN passed a check against 45 measured lines in semiconductors, with none in an oxide. It found no mode for one. Its harmonic values of the rest were 2.0% off on average and 9% at worst, and its changes between defects in one host were 8% off, with the right sign in 269 of the 270 that were over 3%. HSE06 was about 2% off, and PBEsol and RPBE 3 to 4% too low. Over both H and heavier atoms, 45 isotope shifts were 4.6% off. Most of the measured lines were read in abstracts, reviews and tables, and no mode in a gap of the host's bands was among them.", "known_error": "In 95 defects in oxides, nitrides and other crystals with wide gaps, a cell of about twice this size changed local modes by 0.5% on average and 2.6% at most, but for one that relaxed otherwise. A 2×2×2 k-mesh changed those of about 120 defects by 0.2% on average and 3% at most. Harder PAW files at 950 eV changed 115 defects' modes by 0.5% on average and 7% at most. Moving every atom changed three defects' by at most 0.2%. A mode near a band's edge can count as local in one cell and not in another, and one can be missed if it's weakly localised, above all in a gap, or if it lies mostly on a displaced neighbour. Under 1,000 cm⁻¹ HSE06's values, which come from its forces, are now and then rough. ", "definitions": "A local mode here lies outside the perfect crystal's phonon bands (over 1% above their top, or in a gap and 2.5% clear of them), and has at least 30% of its kinetic energy on the light atoms and their neighbours. The defect's other atoms may have modes of their own, which are given apart, and only where they were calculated and lie over 2% above the bands. The point group is that of the atoms within about 3 Å of the defect, to 0.05 Å. Modes that it makes degenerate are given as one, at their mean, since the cell's shape and its k-points can split them, and can lower the point group too. Wavenumbers are harmonic unless they're called anharmonic, and are for each element's commonest isotope. Whether a mode shows in infrared absorption or Raman scattering isn't calculated. A light atom's force constants and own wavenumbers are with every other atom held, along its three principal axes, and aren't lines of a spectrum. Its quartiles are those of the wavenumbers among which its kinetic energy along that axis is shared once all atoms move. Inside the host's bands these are rough, since they rest mostly on the perfect crystal's force constants, and are no sharp lines. A small v is a vacancy.", "structure_in_r²SCAN": {"shape": "One C lies on a 4-fold site of N, with 3 Al at 1.89 Å and 1 Ga at 1.92 Å. One Ga lies on a 4-fold site of Al, with 1 C at 1.92 Å and 3 N at 1.98 Å. Those two atoms are 1.92 Å apart.", "point_group": "C3v", "atoms_Å": {"C#1": "0.000 0.000 0.000", "Al#2": "1.572 0.906 0.527", "Al#3": "-1.572 0.904 0.528", "Al#4": "0.002 -1.813 0.527", "Ga#5": "0.002 0.001 -1.920"}, "largest_force_left_eV/Å": 0.002}, "electrons_in_r²SCAN": {"net_spin_μB": 0, "least_gap_within_one_spin_at_the_k_point_eV": 4.97, "energies_of_other_net_spins_above_it_unrelaxed_eV": {"2 μB": 5.15}}, "top_of_the_host's_phonon_bands_in_r²SCAN": "898 cm⁻¹, from the force constants of a perfect cell of 160 sites. Those lack the long-range field of the longest longitudinal optical waves, which may lie higher, or in a gap. Without that field a gap among the optical bands can also close, and a mode in it then isn't listed.", "local_modes": "In r²SCAN none was found about C#1, whose motion is shared among the host's own modes, or only weakly localised.", "light_atoms_in_r²SCAN": [{"atom": "C#1", "neighbours_Å": {"Al#4": 1.889, "Al#3": 1.889, "Al#2": 1.889, "Ga#5": 1.92}, "principal_axes": [{"axis": "-0.86 0.51 0.00", "force_constant_eV/Å²": 26.9, "own_wavenumber_cm⁻¹": 781, "quartiles_cm⁻¹": [790, 880, 890]}, {"axis": "0.51 0.86 -0.01", "force_constant_eV/Å²": 26.8, "own_wavenumber_cm⁻¹": 779, "quartiles_cm⁻¹": [790, 880, 880]}, {"axis": "0.01 0.01 1.00", "force_constant_eV/Å²": 23.2, "own_wavenumber_cm⁻¹": 725, "quartiles_cm⁻¹": [690, 770, 770]}]}], "own_wavenumber_of_C#1_along_its_stiffest_axis": {"by_method_cm⁻¹": {"r²SCAN": 781, "HSE06": 779, "PBEsol": 763, "RPBE": 771}, "methods'_range_as_%_of_their_mean": 2.4}, "bonds_by_method_Å": {"mean from C#1 to Al#4, Al#3 and Al#2": {"r²SCAN": 1.889, "HSE06": 1.889, "PBEsol": 1.891, "RPBE": 1.889}}, "host_crystal": {"primitive_cell_Å": ["3.1071 0.0000 0.0000", "-1.5536 2.6908 0.0000", "0.0000 0.0000 4.9789"], "supercell_matrices": {"72 sites": [[-3, -1, -1], [3, 1, -1], [0, -3, 1]]}}, "run_times": ["r²SCAN relaxation, force constants and local modes, in VASP, in the small cell (72 atoms): 935 s on 16 vCPUs (Intel Xeon).", "HSE06 relaxation and displacements, in VASP, in the small cell (72 atoms): 421 s on 16 vCPUs (AMD EPYC).", "PBEsol relaxation and displacements, in VASP, in the small cell (72 atoms): 127 s on 16 vCPUs (Intel Xeon).", "RPBE relaxation and displacements, in VASP, in the small cell (72 atoms): 94 s on 16 vCPUs (AMD EPYC).", "r²SCAN single point at another spin, in VASP, in the small cell (72 atoms): 147 s on 16 vCPUs (Intel Xeon)."]}